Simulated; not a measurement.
{"material": "Im-3m Fe(110) on I4/mmm Ca₂ZnN₂(001)", "family": "metals on semiconductors and insulators", "design": {"substrate": "Ca2ZnN2", "film": "Fe", "fit": 1}, "method": "One abrupt interface between two stoichiometric slabs in vacuum, at 0 K, with the film strained to the substrate. Each crystal was relaxed beforehand in r²SCAN+rVV10 in VASP. The learned potential PET-MAD ranked its faces and endings, and with D3 chose the arrangement, and but for a ferromagnet set the film's thinning and inner displacements and each slab's far face, which DFT holds as they are. r²SCAN+rVV10 in our DFT code (PAW, 480 eV, dipole correction) relaxed up to 6 Å on each side of the interface, and the same atoms of each slab alone, for up to three pairs of endings. The values are those of the pair with the highest work of separation less what its two cuts cost in the potential. Band edges are those of the unstrained bulk crystals in HSE06, plus any spin–orbit shift from r²SCAN in VASP, lined up by the atoms' potentials in each slab's middle, and followed to the interface along any field there.", "check_against_measurements": {"summary": "The barriers were compared with published measurements on 249 pairs, whatever face was measured and with a pair's two barriers related by its measured gap, and were 0.45 eV off for electrons and 0.53 for holes (root mean square), with the largest misses on wide gaps. Their differences between two substrates under one metal beat predicting none, though for electrons only narrowly without the gaps of over 5 eV, but those between two metals on one substrate didn't: they were 0.44 eV off against 0.38, though 70% of those measured at 0.2 eV or more had the right sign. The works were compared with those of 62 pairs, mostly from liquid drops on ceramics or glass and then raised by 28% (the median by which the solid metals' calculated surface energies exceed their liquids' measured surface tensions), and were 0.76 J/m² too high on average, most of all on nitrides, SiC and diamond, and their differences were worse than predicting none (1.04 against 0.54 J/m²). The dipole is unchecked. Where two metals' barriers were calculated to differ by 0.65 eV or more, the measured difference was typically a third of that, so a ranking of metals is the calculation's, and may not hold in real contacts. The 25 electron barriers that were calculated at 0.6 eV or less, with 1.5 eV or more for holes, were 0.5 eV too low on average. About a fifth of the library was added after this comparison: most of its magnets, ordered alloys and semimetals, every crystal of over 24 atoms, and those with Pr, Nd or a noble gas. Eleven electron barriers with those metals, seven of them Cr's, were then 0.77 eV off, or 0.43 without Cr on BN, which was 2.2 eV too low. Three more were stopped unfinished.", "properties": {"electron barrier": {"bar": "missed, with an error in a change of substrate of 0.63 eV, against a bar of 0.40 and 1.31 for predicting no change", "least_change_taken_as_resolved": "0.65 eV"}, "hole barrier": {"bar": "missed, with an error in a change of substrate of 0.80 eV, against a bar of 0.40 and 1.71 for predicting no change", "least_change_taken_as_resolved": "0.8 eV"}}, "failed": {"a barrier's change between two metals on one substrate": "an error of 0.44 eV, against a bar of 0.40 and 0.38 for predicting no change", "work of separation": "an error in a change of 1.04 J/m², against a bar of 0.45 and 0.54 for predicting no change"}}, "known_limit": "Against measurements of liquid metals on crystals with a gap, this method's works of separation did worse than predicting no change. They are those of ideal, clean faces, and can be many times the measured ones, above all on diamond, SiC and nitrides. Our DFT code often warns that a k-mesh, which is shifted off Γ, lacks the crystal's symmetry. For 107 bulk crystals with that warning, the HSE06 gaps were within 0.1 eV of VASP's. Its effect on the slabs is untested.", "warnings": ["Nothing tests whether the two crystals would react, or whether this interface could be grown. Other faces, endings or oxygen contents can give very different values."], "caution": "Some of these results are doubtful; see the notes after them.", "substrate": {"formula": "Ca2ZnN2", "space_group": "I4/mmm", "lattice_lengths_A": [3.563, 3.563, 12.53], "face": "(001)", "cells_in_the_ending": 1, "outer_planes_before_relaxing": "CaN, Zn at 2.0 Å", "hse06_gap_eV": 1.6, "spin_orbit_coupling_included": true, "bare_ionisation_energy_eV": 2.53, "bare_electron_affinity_eV": 0.93}, "film": {"formula": "Fe", "space_group": "Im-3m", "lattice_lengths_A": [2.855, 2.855, 2.855], "face": "(110)", "cells_in_the_ending": 1, "outer_planes_before_relaxing": "Fe, Fe at 2.0 Å", "bare_work_function_eV": 5.07}, "fit": "9 cells of Fe(110) on 4 of Ca₂ZnN₂(001), with [1-1-1] along [010], in 50.8 Å² and 134 atoms; the film is strained by +1.9% and −3.9% in the plane and +1.1% along its normal", "values": {"electron_barrier_eV": 1.25, "hole_barrier_eV": 0.35, "work_of_separation_J_per_m2": 1.06, "shortest_distance_across_A": 3.13, "interface_dipole_eV": 2.89}, "standard_errors": {"electron_barrier_eV": 0.2, "hole_barrier_eV": 0.2}, "definitions": {"electron_barrier_eV": "The substrate's conduction edge less the Fermi level.", "hole_barrier_eV": "The Fermi level less the substrate's valence edge.", "work_of_separation_J_per_m2": "The energy to part the interface into two relaxed slabs, with the film still strained.", "shortest_distance_across_A": "The shortest distance between an atom of the substrate and one of the film.", "interface_dipole_eV": "How far joining raises the film's levels against the substrate's, from where a common vacuum level puts them.", "standard_errors": "Rough allowances for tied endings, a field in a slab or charge in r²SCAN's bands. They aren't statistical, and leave out the method's own error."}, "search": ["the learned potential PET-MAD, with D3's dispersion, relaxed 32 placings, and has a work of separation of 1.12 J/m² for this one", "Ca₂ZnN₂ ends, before relaxing and in one cell of its face, in CaN, Zn at 2.0 Å", "the potential has no spin, and was given Cr in place of Fe", "in the search, ferromagnetic Fe kept its bulk's structure throughout"], "other_endings": [], "bonding": "shortest distance across 3.13 Å (Fe–Ca, the film's atom first); contacts within 1.17 times their covalent radii and 0.7 Å of both atoms' shortest: Fe–Ca 19.7 per nm² at 3.13–3.51 Å", "structure": {"cell_A": [[7.127, 0.0, 0.0], [0.0, 7.127, 0.0], [0.0, 0.0, 50.4]], "symbols": "Ca N Zn N Ca Ca N Zn N Ca Ca N Zn N Ca Ca N Zn N Ca Ca N Zn N Ca Ca N Zn N Ca Ca N Zn N Ca Ca N Zn N Ca Ca N Zn N Ca Ca N Zn N Ca Ca N Zn N Ca Ca N Zn N Ca Ca N Zn N Ca Ca N Zn N Ca Ca N Zn N Ca Ca N Zn N Ca Fe Fe Fe Fe Fe Fe Fe Fe Fe Fe Fe Fe Fe Fe Fe Fe Fe Fe Fe Fe Fe Fe Fe Fe Fe Fe Fe Fe Fe Fe Fe Fe Fe Fe Fe Fe Fe Fe Fe Fe Fe Fe Fe Fe Fe Fe Fe Fe Fe Fe Fe Fe Fe Fe", "substrate_atoms": 80, "positions_from_the_learned_potential_A": [[0.0, 0.0, 7.11], [1.78, 1.78, 7.35], [1.78, 1.78, 9.18], [1.78, 1.78, 11.0], [0.0, 7.13, 11.2], [1.78, 1.78, 13.37], [3.56, 3.56, 13.58], [0.0, 0.0, 15.41], [0.0, 0.0, 17.24], [1.78, 1.78, 17.45], [0.0, 0.0, 19.63], [1.78, 1.78, 19.85], [1.78, 1.78, 21.67], [1.78, 1.78, 23.5], [0.0, 0.0, 23.71], [1.78, 1.78, 25.89], [3.56, 3.57, 26.05], [0.01, 7.12, 27.91], [0.01, 0.0, 29.72], [1.79, 1.75, 30.06], [0.0, 3.56, 7.11], [1.78, 5.35, 7.35], [1.78, 5.35, 9.18], [1.78, 5.34, 11.0], [0.0, 3.56, 11.2], [1.78, 5.34, 13.37], [3.56, 7.13, 13.58], [0.0, 3.56, 15.41], [0.0, 3.56, 17.24], [1.78, 5.34, 17.45], [0.0, 3.56, 19.63], [1.78, 5.34, 19.85], [1.78, 5.34, 21.67], [1.78, 5.34, 23.5], [0.0, 3.56, 23.71], [1.78, 5.34, 25.89], [3.56, 0.0, 26.05], [7.12, 3.57, 27.91], [7.13, 3.56, 29.72], [1.8, 5.32, 30.04], [3.56, 0.0, 7.11], [5.34, 1.78, 7.35], [5.35, 1.78, 9.18], [5.35, 1.78, 11.0], [3.56, 7.13, 11.2], [5.34, 1.78, 13.37], [7.13, 3.56, 13.58], [3.56, 0.0, 15.41], [3.56, 0.0, 17.24], [5.34, 1.78, 17.45], [3.56, 0.0, 19.63], [5.34, 1.78, 19.85], [5.34, 1.78, 21.67], [5.34, 1.78, 23.5], [3.56, 0.0, 23.71], [5.34, 1.78, 25.89], [0.0, 3.57, 26.08], [3.56, 7.11, 27.87], [3.56, 7.11, 29.67], [5.35, 1.79, 30.05], [3.56, 3.56, 7.11], [5.34, 5.35, 7.35], [5.35, 5.35, 9.18], [5.35, 5.34, 11.0], [3.56, 3.56, 11.2], [5.34, 5.34, 13.37], [7.13, 7.13, 13.58], [3.56, 3.56, 15.41], [3.56, 3.56, 17.24], [5.34, 5.34, 17.45], [3.56, 3.56, 19.63], [5.34, 5.34, 19.85], [5.34, 5.34, 21.67], [5.34, 5.34, 23.5], [3.56, 3.56, 23.71], [5.34, 5.35, 25.89], [7.13, 0.0, 26.08], [3.57, 3.57, 27.88], [3.57, 3.56, 29.68], [5.33, 5.35, 30.05], [6.3, 0.66, 43.29], [7.09, 1.85, 41.25], [6.3, 0.66, 39.21], [7.09, 1.85, 37.16], [6.3, 0.66, 35.12], [7.09, 1.85, 33.08], [7.09, 5.42, 43.29], [0.76, 6.6, 41.25], [7.09, 5.42, 39.21], [0.76, 6.6, 37.16], [7.09, 5.42, 35.12], [0.76, 6.6, 33.08], [3.93, 0.66, 43.29], [4.72, 1.85, 41.25], [3.93, 0.66, 39.21], [4.72, 1.85, 37.16], [3.93, 0.66, 35.12], [4.72, 1.85, 33.08], [4.72, 5.42, 43.29], [5.51, 6.6, 41.25], [4.72, 5.42, 39.21], [5.51, 6.6, 37.16], [4.72, 5.42, 35.12], [5.51, 6.6, 33.08], [5.51, 3.04, 43.29], [6.3, 4.23, 41.25], [5.51, 3.04, 39.21], [6.3, 4.23, 37.16], [5.51, 3.04, 35.12], [6.3, 4.23, 33.08], [1.55, 0.66, 43.29], [2.34, 1.85, 41.25], [1.55, 0.66, 39.21], [2.34, 1.85, 37.16], [1.55, 0.66, 35.12], [2.34, 1.85, 33.08], [2.34, 5.42, 43.29], [3.13, 6.6, 41.25], [2.34, 5.42, 39.21], [3.13, 6.6, 37.16], [2.34, 5.42, 35.12], [3.13, 6.6, 33.08], [3.13, 3.04, 43.29], [3.93, 4.23, 41.25], [3.13, 3.04, 39.21], [3.93, 4.23, 37.16], [3.13, 3.04, 35.12], [3.93, 4.23, 33.08], [0.76, 3.04, 43.29], [1.55, 4.23, 41.25], [0.76, 3.04, 39.21], [1.55, 4.23, 37.16], [0.76, 3.04, 35.12], [1.55, 4.23, 33.08]], "relaxed_positions_A": [[0.0, 0.0, 7.11], [1.78, 1.78, 7.35], [1.78, 1.78, 9.18], [1.78, 1.78, 11.0], [0.0, 7.13, 11.2], [1.78, 1.78, 13.37], [3.56, 3.56, 13.58], [0.0, 0.0, 15.41], [0.0, 0.0, 17.24], [1.78, 1.78, 17.45], [0.0, 0.0, 19.63], [1.78, 1.78, 19.85], [1.78, 1.78, 21.67], [1.78, 1.78, 23.5], [0.0, 0.0, 23.71], [1.78, 1.78, 25.9], [3.56, 3.56, 26.08], [0.0, 7.13, 27.91], [0.01, 0.0, 29.72], [1.78, 1.78, 30.12], [0.0, 3.56, 7.11], [1.78, 5.35, 7.35], [1.78, 5.35, 9.18], [1.78, 5.34, 11.0], [0.0, 3.56, 11.2], [1.78, 5.34, 13.37], [3.56, 7.13, 13.58], [0.0, 3.56, 15.41], [0.0, 3.56, 17.24], [1.78, 5.34, 17.45], [0.0, 3.56, 19.63], [1.78, 5.34, 19.85], [1.78, 5.34, 21.67], [1.78, 5.34, 23.5], [0.0, 3.56, 23.71], [1.78, 5.34, 25.9], [3.56, 0.0, 26.09], [7.13, 3.56, 27.91], [7.13, 3.56, 29.71], [1.78, 5.34, 30.07], [3.56, 0.0, 7.11], [5.34, 1.78, 7.35], [5.35, 1.78, 9.18], [5.35, 1.78, 11.0], [3.56, 7.13, 11.2], [5.34, 1.78, 13.37], [7.13, 3.56, 13.58], [3.56, 0.0, 15.41], [3.56, 0.0, 17.24], [5.34, 1.78, 17.45], [3.56, 0.0, 19.63], [5.34, 1.78, 19.85], [5.34, 1.78, 21.67], [5.34, 1.78, 23.5], [3.56, 0.0, 23.71], [5.35, 1.78, 25.9], [0.0, 3.56, 26.08], [3.56, 7.13, 27.92], [3.56, 7.12, 29.73], [5.35, 1.78, 30.12], [3.56, 3.56, 7.11], [5.34, 5.35, 7.35], [5.35, 5.35, 9.18], [5.35, 5.34, 11.0], [3.56, 3.56, 11.2], [5.34, 5.34, 13.37], [7.13, 7.13, 13.58], [3.56, 3.56, 15.41], [3.56, 3.56, 17.24], [5.34, 5.34, 17.45], [3.56, 3.56, 19.63], [5.34, 5.34, 19.85], [5.34, 5.34, 21.67], [5.34, 5.34, 23.5], [3.56, 3.56, 23.71], [5.35, 5.34, 25.9], [7.13, 0.0, 26.08], [3.57, 3.56, 27.91], [3.57, 3.57, 29.72], [5.35, 5.35, 30.07], [6.3, 0.66, 43.24], [7.09, 1.85, 41.2], [6.3, 0.66, 39.16], [7.09, 1.85, 37.14], [6.3, 0.66, 35.12], [7.09, 1.85, 33.12], [7.09, 5.41, 43.24], [0.76, 6.6, 41.2], [7.09, 5.41, 39.16], [0.75, 6.6, 37.14], [7.09, 5.42, 35.1], [0.76, 6.61, 33.05], [3.93, 0.66, 43.24], [4.72, 1.85, 41.2], [3.93, 0.66, 39.16], [4.72, 1.85, 37.14], [3.92, 0.65, 35.12], [4.71, 1.84, 33.2], [4.72, 5.41, 43.24], [5.51, 6.6, 41.2], [4.72, 5.41, 39.16], [5.51, 6.6, 37.13], [4.71, 5.41, 35.09], [5.51, 6.61, 33.11], [5.51, 3.04, 43.24], [6.3, 4.23, 41.2], [5.51, 3.04, 39.16], [6.3, 4.23, 37.14], [5.51, 3.05, 35.12], [6.3, 4.22, 33.07], [1.55, 0.66, 43.24], [2.34, 1.85, 41.2], [1.55, 0.66, 39.16], [2.34, 1.85, 37.14], [1.55, 0.65, 35.11], [2.35, 1.86, 33.2], [2.34, 5.41, 43.24], [3.13, 6.6, 41.2], [2.34, 5.41, 39.16], [3.13, 6.6, 37.13], [2.34, 5.42, 35.08], [3.15, 6.62, 33.01], [3.13, 3.04, 43.24], [3.93, 4.23, 41.2], [3.13, 3.04, 39.16], [3.93, 4.23, 37.14], [3.14, 3.05, 35.13], [3.91, 4.2, 33.02], [0.76, 3.04, 43.24], [1.55, 4.23, 41.2], [0.76, 3.04, 39.16], [1.55, 4.23, 37.13], [0.76, 3.04, 35.12], [1.54, 4.21, 33.12]], "largest_force_eV_per_A": 0.048}, "notes_on_the_results": {"warnings": ["The Fermi level has reached r²SCAN's own valence band, whose carriers hold it back, so the barriers are less sure. The edges are read just behind the relaxed atoms."]}, "run_times": ["structure search with the learned potential PET-MAD and D3 (134 atoms): 144 s on 16 vCPUs (Intel Xeon).", "r²SCAN+rVV10 potentials and edges of a bulk crystal in our DFT code (5 atoms): 7 s on 16 vCPUs (Intel Xeon).", "HSE06 band edges of a bulk crystal in our DFT code (5 atoms): 6 s on 16 vCPUs (AMD EPYC).", "r²SCAN+rVV10 relaxation of a slab in our DFT code, 3 runs (54 to 134 atoms): 38 to 1,658 s each on 16 vCPUs (AMD EPYC, Intel Xeon).", "r²SCAN+rVV10 single point of a slab in our DFT code (134 atoms): 1,034 s on 60 vCPUs (AMD EPYC).", "r²SCAN+rVV10 single point of a slab in our DFT code, 2 runs (54 to 80 atoms): 81 to 131 s each on 16 vCPUs (AMD EPYC)."]}